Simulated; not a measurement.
{"property": "nucleation of a metal on a surface: a small cluster, flat against heaped", "metal": "Re", "atoms": 5, "substrate": "monolayer MoSe₂", "series": ["Re clusters on monolayer MoSe₂, by the number of atoms", "Clusters of 5 atoms on monolayer MoSe₂, by the metal", "Clusters of 5 Re atoms, by the substrate"], "slab": "It's one free-standing layer. Its cell has 48 atoms.", "method": "Plane-wave PAW DFT, with a dipole correction, a 2×2 k-mesh and 0.03 eV of Gaussian smearing, from which the energies are extrapolated to none. r²SCAN+rVV10 (cutoff 450 eV) chose the structures. PBEsol (420 eV) and rev-vdW-DF2 (420 eV) relaxed those again wherever they give a value, with no wider search. Each of these has its own lattice constant. In the DFT code each final energy had a search for lower electronic states with collinear spins, which doesn't try every magnetic order. There is no spin–orbit, zero-point or thermal term, and no vibrations were calculated. The free atom is in each method's lowest state, which needn't be the real atom's.", "search": "The learned potentials PET-MAD-S v1.6.0 and PET-OMat-S v1.0.0 (with D3) and a third one relaxed 470 random, grown and altered starts, and any that split or came within 4.3 Å of its periodic image was dropped. r²SCAN+rVV10 at 450 eV on a 1×1 k-mesh shifted off Γ began to relax 23 of their low structures, and went on with 6, of which 3 had the full settings. A potential also chose some of the relaxations' steps, but every structure here ends on DFT's own forces (at most 0.06 eV/Å, or 0.08 in the other relaxed methods).", "definitions": "A cluster is heaped if an atom sits on top of others, or stands over 1.2 Å above one and clearly further from the slab, so an upright one counts. Any other is called flat, and can be tilted, puckered or even three-dimensional. Either may be a saddle. One under which a bond of the slab has parted counts apart, as reacted. Reactions, alloying and defects weren't searched for. But for their difference, the energies are of the lower of flat and heaped, and a positive binding is a gain.", "known_errors": "This method missed our own marks against measurements. In r²SCAN+rVV10, dimers' binding on metals had a median error of 47% (0.09 eV; always guessing the measured median gives 34%), too strong in 6 of 14, with the right sign in 10 of 11 changes over 0.1 eV. Lone atoms' binding, nearly all on metals, had a median error of 26% (0.53 eV; always guessing the measured median gives 15%), too strong in 21 of 26, with the right sign in 48 of 62 changes over 0.1 eV. Whether the flat cluster of six is the lower gave the observed wetting in 50 of 59 pairs, and wrongly said 'wets' in 9 and 'does not wet' in 0, while guessing that metals alone are wetted gets 50. No nitride, silica or passivated face was among these. A search of twice the effort from another seed, on 25 random pairs of this sort, ended over 0.1 eV lower for 8 of 129 structures and as much higher for 1 (by at most 1.2 eV, or 11% of that one's binding against free atoms). It found 6 forms that the first hadn't, and missed 3. With a denser mesh (and a metal one layer thicker) or a wider sheet, the binding per atom of 12 clusters of four against free atoms moved by at most 0.09 eV (2%). Heaped less flat moved by at most 0.11 eV (10% of its mean size), but for one case whose new search missed the lowest heap, by 2.0 eV.", "doubts": ["Some of these results are doubtful; see the notes after them."], "energies_eV": {"heaped less flat, for the whole cluster (positive if flat is lower)": {"r²SCAN+rVV10": -1.91, "PBEsol": -2.29, "rev-vdW-DF2": -1.81}, "binding per atom, against lone adatoms": {"r²SCAN+rVV10": 2.97, "PBEsol": 3.28, "rev-vdW-DF2": 3.22}, "binding of the last atom, against a lone adatom": {"r²SCAN+rVV10": 4.19, "PBEsol": 4.41, "rev-vdW-DF2": 4.48}, "energy per atom over the bulk metal": {"r²SCAN+rVV10": 3.7, "PBEsol": 3.57, "rev-vdW-DF2": 3.48}, "binding per atom, against free atoms": {"r²SCAN+rVV10": 4.26, "PBEsol": 5.22, "rev-vdW-DF2": 4.6}, "binding against two clusters, of 3 and 2 atoms": {"r²SCAN+rVV10": 5.17, "PBEsol": 5.59, "rev-vdW-DF2": 5.16}}, "agreement_on_the_sign": {"heaped less flat, for the whole cluster (positive if flat is lower)": "all 3 methods agree", "binding per atom, against lone adatoms": "all 3 methods agree"}, "structures_in_r²SCAN+rVV10": {"surface_cell_ang": [[13.22, 0.0], [6.61, 11.44]], "flat": {"shape": "planar", "raised_atoms": 0, "distances_between_neighbours_ang": [2.22, 2.22, 2.4, 2.4, 2.42, 2.42, 2.89], "each_atom's_nearest_in_the_slab_ang": ["Se 2.56", "Se 2.40", "Se 2.44", "Se 2.56", "Se 2.44"], "heights_over_the_clean_slab's_highest_atom_but_H_ang": [2.43, 2.24, 2.37, 2.43, 2.37], "largest_move_of_a_slab_atom_but_H_ang": 0.14, "bader_charge_e": 0.76, "atoms'_Hirshfeld_moments_muB": [0.7, -0.1, 0.0, 0.7, 0.0], "moment_of_the_cell_muB": 1.0, "highest_filled_and_lowest_empty_level_on_the_mesh_from_the_vacuum_eV": [-4.74, -4.28], "binding_within_the_cluster_lifted_off_and_frozen_eV": 15.04, "binding_of_that_frozen_cluster_to_the_slab_eV": 4.34, "distance_to_its_periodic_image_ang": 8.4, "atoms_from_its_middle_ang": ["Re -2.39 0.81 0.06", "Re 0.00 0.75 -0.13", "Re -1.45 -1.19 0.00", "Re 2.39 0.82 0.06", "Re 1.45 -1.19 0.00"], "nearest_slab_atoms_ang": ["Se 0.00 1.09 -2.51", "Se -1.69 -1.82 -2.34", "Se 1.69 -1.82 -2.34", "Se -3.29 1.07 -2.32", "Se 3.29 1.07 -2.32"]}, "heaped": {"shape": "three-dimensional", "raised_atoms": 2, "distances_between_neighbours_ang": [2.27, 2.28, 2.28, 2.55, 2.55, 2.64, 2.64, 2.69], "each_atom's_nearest_in_the_slab_ang": ["Se 2.40, Se 2.54, Se 2.54", "Se 2.42, Se 2.51, Se 2.60", "Se 4.02", "Se 4.02", "Se 2.42, Se 2.51, Se 2.60"], "heights_over_the_clean_slab's_highest_atom_but_H_ang": [1.47, 1.5, 3.46, 3.46, 1.5], "largest_move_of_a_slab_atom_but_H_ang": 0.38, "bader_charge_e": 0.98, "atoms'_Hirshfeld_moments_muB": [0.1, 0.0, 0.2, 0.2, 0.0], "moment_of_the_cell_muB": 1.0, "highest_filled_and_lowest_empty_level_on_the_mesh_from_the_vacuum_eV": [-3.82, -3.64], "binding_within_the_cluster_lifted_off_and_frozen_eV": 15.88, "binding_of_that_frozen_cluster_to_the_slab_eV": 5.41, "distance_to_its_periodic_image_ang": 10.5, "atoms_from_its_middle_ang": ["Re -1.18 -0.68 -0.81", "Re 0.12 1.62 -0.78", "Re -0.77 0.86 1.18", "Re 0.36 -1.10 1.18", "Re 1.46 -0.71 -0.78"], "nearest_slab_atoms_ang": ["Se 0.15 0.09 -2.66", "Se -1.47 2.94 -2.20", "Se 1.81 -2.74 -2.20", "Se -1.52 -2.79 -2.18", "Se -3.17 0.08 -2.18", "Se 3.48 0.10 -2.21", "Se 1.83 2.96 -2.21", "Mo -1.59 -0.92 -4.01", "Mo 1.91 -0.89 -4.04", "Mo 0.19 2.10 -4.04"]}}, "lone_adatom": {"binding_against_the_free_atom_eV": {"r²SCAN+rVV10": 1.29, "PBEsol": 1.94, "rev-vdW-DF2": 1.39}, "in_r²SCAN+rVV10": {"each_atom's_nearest_in_the_slab_ang": ["Se 2.34, Se 2.34, Se 2.38, Mo 2.68"], "heights_over_the_clean_slab's_highest_atom_but_H_ang": [1.1], "largest_move_of_a_slab_atom_but_H_ang": 0.39, "bader_charge_e": 0.42, "atoms'_Hirshfeld_moments_muB": [2.0], "moment_of_the_cell_muB": 3.0, "highest_filled_and_lowest_empty_level_on_the_mesh_from_the_vacuum_eV": [-4.78, -4.1]}}, "free_atom's_unpaired_electrons": {"r²SCAN+rVV10": 5.0, "PBEsol": 5.0, "rev-vdW-DF2": 5.0, "HSE06+D3(BJ)": 5.0}, "bulk_metal_cohesive_energy_eV": {"r²SCAN+rVV10": 7.96, "PBEsol": 8.79, "rev-vdW-DF2": 8.08}, "clean_slab_in_r²SCAN+rVV10": {"band_edges_from_the_vacuum_on_a_3x3_mesh_through_Gamma_eV": [-5.58, -4.01]}, "other_runs": "Those of the lone adatom, the clean slab and the other references are in this pair's record of two atoms, and each smaller cluster's in its own.", "notes_on_the_results": {"doubts": ["With 1, 2, 3 and 4 Re a reacted structure lies lower in r²SCAN+rVV10, so the intact ones that the energies use are only metastable."]}, "run_times": ["relaxations with a learned potential, and not DFT, 5 runs (53 atoms): 1 to 25 s each on one shared H100.", "search for a cluster's structures on the learned potential PET-MAD-S v1.6.0 (53 atoms): 190 s on 8 vCPUs (Intel Xeon).", "search for a cluster's structures on the learned potential PET-OMat-S v1.0.0 (53 atoms): 256 s on 8 vCPUs (AMD EPYC).", "r²SCAN+rVV10 points of a first look at a cluster, in the DFT code, 13 runs (53 atoms): 18 to 29 s each on one H100.", "r²SCAN+rVV10 points of a first look at a cluster (first steps chosen on PET-OMat-S v1.0.0, corrected to them), in the DFT code, 7 runs (53 atoms): 26 to 44 s each on one H100.", "r²SCAN+rVV10 points of a first look at a cluster (first steps chosen on PET-MAD-S v1.6.0, corrected to them), in the DFT code, 3 runs (53 atoms): 27 to 30 s each on one H100.", "r²SCAN+rVV10 points that relax a cluster (first steps chosen on PET-MAD-S v1.6.0, corrected to them), in the DFT code, 2 runs (53 atoms): 25 to 34 s each on one H100.", "r²SCAN+rVV10 points that relax a cluster, in the DFT code, 3 runs (53 atoms): 10 to 16 s each on one H100.", "r²SCAN+rVV10 points that relax a cluster (first steps chosen on PET-OMat-S v1.0.0, corrected to them), in the DFT code (53 atoms): 19 s on one H100.", "r²SCAN+rVV10 points that relax a cluster, with the search for lower states (first steps chosen on PET-MAD-S v1.6.0, corrected to them), in the DFT code, 2 runs (53 atoms): 36 to 45 s each on one H100.", "r²SCAN+rVV10 points that relax a cluster, with the search for lower states, in the DFT code (53 atoms): 40 s on one H100.", "PBEsol points that relax a cluster, with the search for lower states (first steps chosen on PET-MAD-S v1.6.0, corrected to them), in the DFT code (53 atoms): 36 s on one H100.", "rev-vdW-DF2 points that relax a cluster, with the search for lower states (first steps chosen on PET-MAD-S v1.6.0, corrected to them), in the DFT code (53 atoms): 36 s on one H100.", "r²SCAN+rVV10 single points of a cluster lifted off its slab, with the search for lower states, in the DFT code, 2 runs (5 atoms): 15 to 19 s each on one H100.", "PBEsol points that relax a cluster, with the search for lower states, in the DFT code (53 atoms): 24 s on one H100.", "rev-vdW-DF2 points that relax a cluster, with the search for lower states, in the DFT code (53 atoms): 31 s on one H100."]}